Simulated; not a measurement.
{"series": "Single impacts of H at 5 eV on Si(100), along the normal, aimed at a point 0.1 Å from the highest atom of the first element in the host's formula", "what_changes": "the surface's ending or coverage, and with it the atoms at the aim", "about": "These values are gathered from the members' own records, and the series may have further members that aren't given here. A pair of members is compared in the methods that have both. The methods disagree on it if two put it in opposite orders, each by more than any stated margin, and it's otherwise too close to tell if one is within that margin. Signs are counted likewise. A percentage is null where the mean size is within the margin. Agreement between methods doesn't show that they're right.", "quantities": [{"quantity": "the share of its energy that the projectile takes away, in %", "methods_and_checks": ["Each value is from one trajectory of a neutral atom into a slab at rest, by Born–Oppenheimer dynamics in VASP in the functional that is named. It hasn't been checked against measurements. The periodic cells are small, which can change what leaves and the damage. Such cells were tested against much larger ones with Ar, on a learned potential. Where either cell lost an atom off its top, both lost as many in about 70%. The counts of broken bonds differed by 28% of their mean. Bonds are judged by distance."], "members": [{"member": "Si(100)-(2×1), with one Br on each dimer atom", "note": "In r²SCAN: The H stays, and once relaxed lies 0.4 Å beneath the host's top, bonded to 2 Si (1.64 to 1.65 Å). Nothing leaves within 144 fs. Once relaxed, atoms of the slab that have moved by over 1 Å: none. The furthest move is 0.52 Å. Bonds between its remaining atoms that are broken: 1 Si–Si. New ones: none. Its own record lists a doubt.", "r²SCAN": 0.0}, {"member": "Si(100)-(2×1), with one Cl on each dimer atom", "note": "Nothing else leaves within 202 fs. No bond is left broken or new. Its own record lists a doubt."}, {"member": "Si(100)-(2×1), with one F on each dimer atom", "note": "In r²SCAN: The H is reflected, and keeps 2.95 eV (58.9% of its energy). Nothing else leaves within 148 fs. No bond is left broken or new. Its own record lists a doubt.", "r²SCAN": 58.9}, {"member": "Si(100)-(2×1), with one H on each dimer atom", "note": "In r²SCAN: The H is reflected, and keeps 1.52 eV (30.4% of its energy). Nothing else leaves within 223 fs. No bond is left broken or new. Its own record lists a doubt.", "r²SCAN": 30.4}, {"member": "bare Si(100), with buckled dimers (p(2×2))", "note": "In r²SCAN: The H is reflected, and keeps 4.00 eV (79.9% of its energy). Nothing else leaves within 76 fs. No bond is left broken or new.", "r²SCAN": 79.9}, {"member": "bare Si(100), with buckled dimers (p(2×2)), after adding 10.2 Cl per nm²", "note": "In r²SCAN: The H is reflected, and keeps 4.47 eV (89.5% of its energy). Nothing else leaves within 80 fs. No bond is left broken or new.", "r²SCAN": 89.5}, {"member": "bare Si(100), with buckled dimers (p(2×2)), after adding 13.5 F per nm²", "note": "In r²SCAN: The H is reflected, and keeps 4.46 eV (89.2% of its energy). Nothing else leaves within 85 fs. No bond is left broken or new.", "r²SCAN": 89.2}]}, {"quantity": "the projectile's greatest depth beneath the top layer of Si atoms, in Å", "methods_and_checks": ["Each value is from one trajectory of a neutral atom into a slab at rest, by Born–Oppenheimer dynamics in VASP in the functional that is named. It hasn't been checked against measurements. That layer's height is the one above which the slab at rest has about one such atom per 30 Å²."], "members": [{"member": "Si(100)-(2×1), with one Br on each dimer atom", "note": "Its highest Si, which is bonded to 3 Si and 1 Br, lies 0.0 Å above that layer, and its highest atom of any kind 2.1 Å. Its own record lists a doubt.", "r²SCAN": 3.38}, {"member": "Si(100)-(2×1), with one Cl on each dimer atom", "note": "Its highest Si, which is bonded to 3 Si and 1 Cl, lies 0.0 Å above that layer, and its highest atom of any kind 1.9 Å. Its own record lists a doubt.", "r²SCAN": 0.44}, {"member": "Si(100)-(2×1), with one F on each dimer atom", "note": "Its highest Si, which is bonded to 3 Si and 1 F, lies 0.0 Å above that layer, and its highest atom of any kind 1.5 Å. Its own record lists a doubt.", "r²SCAN": -0.67}, {"member": "Si(100)-(2×1), with one H on each dimer atom", "note": "Its highest Si, which is bonded to 3 Si and 1 H, lies 0.0 Å above that layer, and its highest atom of any kind 1.4 Å. Its own record lists a doubt.", "r²SCAN": -1.03}, {"member": "bare Si(100), with buckled dimers (p(2×2))", "note": "Its highest Si, which is bonded to 3 Si, lies 0.0 Å above that layer, and its highest atom of any kind 0.0 Å.", "r²SCAN": -0.9}, {"member": "bare Si(100), with buckled dimers (p(2×2)), after adding 10.2 Cl per nm²", "note": "Its highest Si, which is bonded to 1 Si and 3 Cl, lies 2.8 Å above that layer, and its highest atom of any kind 3.8 Å.", "r²SCAN": -3.87}, {"member": "bare Si(100), with buckled dimers (p(2×2)), after adding 13.5 F per nm²", "note": "Its highest Si, which is bonded to 2 Si and 2 F, lies 0.2 Å above that layer, and its highest atom of any kind 1.2 Å.", "r²SCAN": -1.33}]}, {"quantity": "the greatest kinetic energy of any of the slab's atoms, in eV", "methods_and_checks": ["Each value is from one trajectory of a neutral atom into a slab at rest, by Born–Oppenheimer dynamics in VASP in the functional that is named. It hasn't been checked against measurements."], "members": [{"member": "Si(100)-(2×1), with one Br on each dimer atom", "note": "Its own record lists a doubt.", "r²SCAN": 0.34}, {"member": "Si(100)-(2×1), with one Cl on each dimer atom", "note": "Its own record lists a doubt.", "r²SCAN": 0.43}, {"member": "Si(100)-(2×1), with one F on each dimer atom", "note": "Its own record lists a doubt.", "r²SCAN": 0.45}, {"member": "Si(100)-(2×1), with one H on each dimer atom", "note": "Its own record lists a doubt.", "r²SCAN": 2.67}, {"member": "bare Si(100), with buckled dimers (p(2×2))", "r²SCAN": 1.05}, {"member": "bare Si(100), with buckled dimers (p(2×2)), after adding 10.2 Cl per nm²", "r²SCAN": 0.38}, {"member": "bare Si(100), with buckled dimers (p(2×2)), after adding 13.5 F per nm²", "r²SCAN": 0.24}]}, {"quantity": "the potential energy at the step with the greatest force on the projectile, in eV", "methods_and_checks": ["Single points in VASP on structures from one r²SCAN trajectory for each member, counted from the slab at rest and the projectile far away. All the methods share those structures, and what an impact leaves is partly chance, so their agreement doesn't make a jump between members a trend. No such energy has been checked against a measurement."], "members": [{"member": "Si(100)-(2×1), with one Br on each dimer atom", "note": "Its own record lists a doubt.", "r²SCAN": 4.04, "r²SCAN+rVV10": 3.99, "PBEsol": 3.69, "RPBE": 4.13}, {"member": "Si(100)-(2×1), with one Cl on each dimer atom", "note": "Its own record lists a doubt.", "r²SCAN": 3.98, "r²SCAN+rVV10": 3.91, "PBEsol": 3.56, "RPBE": 4.09}, {"member": "Si(100)-(2×1), with one F on each dimer atom", "note": "Its own record lists a doubt.", "r²SCAN": 3.27, "r²SCAN+rVV10": 3.24, "PBEsol": 2.98, "RPBE": 3.26}, {"member": "Si(100)-(2×1), with one H on each dimer atom", "note": "Its own record lists a doubt.", "r²SCAN": 2.54, "r²SCAN+rVV10": 2.52, "PBEsol": 2.44, "RPBE": 2.71}, {"member": "bare Si(100), with buckled dimers (p(2×2))", "r²SCAN": 4.74, "r²SCAN+rVV10": 4.73, "PBEsol": 4.84, "RPBE": 5.05}, {"member": "bare Si(100), with buckled dimers (p(2×2)), after adding 10.2 Cl per nm²", "r²SCAN": 4.74, "r²SCAN+rVV10": 4.72, "PBEsol": 4.57, "RPBE": 4.92}, {"member": "bare Si(100), with buckled dimers (p(2×2)), after adding 13.5 F per nm²", "r²SCAN": 4.17, "r²SCAN+rVV10": 4.14, "PBEsol": 3.97, "RPBE": 4.3}], "agreement": {"margin": 0.2, "all methods": {"on_each_member's_sign": {"agree": 7, "disagree": 0}, "on_each_pair's_order": {"agree": 17, "disagree": 0, "too_close_to_tell": 4}}, "r²SCAN+rVV10 against r²SCAN": {"on_each_member's_sign": {"agree": 7, "disagree": 0}, "on_each_pair's_order": {"agree": 17, "disagree": 0, "too_close_to_tell": 4}, "mean_difference": -0.0329, "mean_absolute_difference_as_percent_of_the_mean_size": 0.8, "mean_absolute_difference_in_changes_between_members_as_percent_of_their_mean_size": 2.6}, "PBEsol against r²SCAN": {"on_each_member's_sign": {"agree": 7, "disagree": 0}, "on_each_pair's_order": {"agree": 17, "disagree": 0, "too_close_to_tell": 4}, "mean_difference": -0.204, "mean_absolute_difference_as_percent_of_the_mean_size": 5.9, "mean_absolute_difference_in_changes_between_members_as_percent_of_their_mean_size": 22.4}, "RPBE against r²SCAN": {"on_each_member's_sign": {"agree": 7, "disagree": 0}, "on_each_pair's_order": {"agree": 17, "disagree": 0, "too_close_to_tell": 4}, "mean_difference": 0.14, "mean_absolute_difference_as_percent_of_the_mean_size": 3.6, "mean_absolute_difference_in_changes_between_members_as_percent_of_their_mean_size": 12.3}}}]}